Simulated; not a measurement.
{"property": "energy of slip along a plane", "host": "Zn", "host_structure": "hcp", "slip": "slip by 1/3[-1 2 -1 0] on (1 0 -1 0)", "series": ["The slip by 1/3[-1 2 -1 0] on (1 0 -1 0) in hcp crystals", "Slip in hcp Zn"], "definition": "It's the generalised stacking-fault energy: the excess over the perfect crystal, for each unit of area, as the crystal above a plane slips on that below. Its highest value is the unstable fault energy, and isn't a dislocation's Peierls barrier. On the straight path the atoms and the cell relax only along the normal. Its second half mirrors its first. On the free path they also relax sideways, at right angles to the vector. No atom relaxes along the vector, and the plane keeps its smallest cell, so a lower route may exist.", "method": "r²SCAN, with plane waves and PAW, in a leaning periodic cell of 20 atoms with no vacuum, and one slip plane in its 23 Å. The learned potential PET-MAD mapped 99 shifts, up to 0.9 Å to either side of the straight path. Its lowest route gave the free path's starts. The plane waves faded out smoothly about a cutoff of 360 eV, with Gaussian smearing of 0.2 eV, and energies are taken to zero width. It was relaxed on 18×9×2 (generalised) k-points, and its energy is on 33×18×4 (generalised). The DFT code's search for lower electronic states ran on each final structure, and included magnetic ones. PBEsol, RPBE and LDA repeated the highest points as single points on r²SCAN's structures, at 300, 300 and 300 eV. The structures were scaled by 0.995 for PBEsol, 1.032 for RPBE and 0.981 for LDA, which brings the pure host to that functional's own volume. There is no spin–orbit coupling, and no vibration or temperature. Neighbours are listed out to 3.18 Å, or to 1.22 times the nearest one's distance if that is more.", "known_errors": "The energy of slip hasn't been checked against measurements. Cells half as long again moved six curves' tops by 0.3% on average. A search on a wider grid, with about four times the points, found no lower unbroken path for any of 20 curves drawn at random.", "geometry_r2SCAN": {"vector_in_the_printed_cells_ang": [-2.604, 0.0, 0.0], "its_length_ang": 2.604, "gap_between_the_atomic_planes_ang": 1.504}, "straight_path": {"highest_energy_mJ_per_m2": {"r2SCAN": 680, "PBEsol": 636, "RPBE": 448, "LDA": 688}, "agreement": "The methods agree on the sign. They span 240, or 39% of their mean size.", "its_share_of_the_vector": 0.5, "steepest_slope_r2SCAN_GPa": 8.52, "curve_r2SCAN": {"share_of_the_vector": [0.1, 0.2, 0.3, 0.4, 0.5], "energy_mJ_per_m2": [88.3, 289, 498, 634, 680], "restoring_stress_GPa": [6.27, 8.52, 6.91, 3.49, 0.0], "expansion_along_the_normal_ang": [0.03, 0.1, 0.18, 0.23, 0.24], "shortest_distance_across_the_plane_ang": ["Zn–Zn 2.52", "Zn–Zn 2.49", "Zn–Zn 2.50", "Zn–Zn 2.50", "Zn–Zn 2.50"]}, "at_the_highest_point_r2SCAN": {"on_the_coarser_mesh_mJ_per_m2": 699, "nearest_inequivalent_atoms": [{"element": "Zn", "height_ang": -5.37, "neighbours_ang": "2 Zn at 2.604, 2 Zn at 2.609, 2 Zn at 2.626, 2 Zn at 2.862, 4 Zn at 2.893", "bader_charge_e": 0.01}, {"element": "Zn", "height_ang": -3.92, "neighbours_ang": "2 Zn at 2.575, 2 Zn at 2.583, 2 Zn at 2.604, 2 Zn at 2.862, 4 Zn at 2.907", "bader_charge_e": -0.01}, {"element": "Zn", "height_ang": -3.09, "neighbours_ang": "2 Zn at 2.604, 2 Zn at 2.626, 2 Zn at 2.634, 2 Zn at 2.833, 4 Zn at 2.907", "bader_charge_e": 0.02}, {"element": "Zn", "height_ang": -1.7, "neighbours_ang": "1 Zn at 2.502, 2 Zn at 2.575, 2 Zn at 2.604, 2 Zn at 2.833, 4 Zn at 2.927", "bader_charge_e": -0.06}, {"element": "Zn", "height_ang": -0.8, "neighbours_ang": "1 Zn at 2.502, 2 Zn at 2.604, 2 Zn at 2.634, 4 Zn at 2.927", "bader_charge_e": 0.05}], "cell_ang": [[2.604, 0.0, 0.0], [0.0, 4.93, 0.0], [-1.302, 0.0, 22.788]], "atoms_ang": ["Zn 0.000 3.697 0.629", "Zn 1.302 1.232 1.388", "Zn 1.302 3.697 2.881", "Zn 0.000 1.232 3.641", "Zn 0.000 3.697 5.127", "Zn 1.302 1.232 5.902", "Zn 1.302 3.697 7.357", "Zn 0.000 1.232 8.182", "Zn 0.000 3.697 9.579", "Zn 1.302 1.232 10.472", "Zn 0.000 3.697 12.081", "Zn 1.302 1.232 12.975", "Zn 1.302 3.697 14.371", "Zn 0.000 1.232 15.196", "Zn 0.000 3.697 16.651", "Zn 1.302 1.232 17.427", "Zn 1.302 3.697 18.912", "Zn 0.000 1.232 19.672", "Zn 0.000 3.697 21.165", "Zn 1.302 1.232 21.925"]}}, "free_path": "It leapt 1.8 Å sideways between two points, past a ridge that wasn't calculated, so it gives no barrier.", "perfect_crystal_r2SCAN": {"space_group": "P6_3/mmc (194)", "unstrained_cell_to_which_the_indices_refer": {"a_ang": 2.604, "b_ang": 2.604, "c_ang": 4.93, "alpha": 90.0, "beta": 90.0, "gamma": 120.0}, "bulk_modulus_at_fixed_shape_and_sites_GPa": 91, "atoms": [{"element": "Zn", "neighbours_ang": "6 Zn at 2.604, 6 Zn at 2.887", "bader_charge_e": 0.0}]}, "run_times": ["r²SCAN relaxation of the perfect crystal, in the DFT code (2 atoms): 13 s on 8 vCPUs (AMD EPYC).", "a search of paths of slip on the learned potential PET-MAD (12 atoms): 33 s on 16 vCPUs (AMD EPYC).", "r²SCAN single points of the perfect crystal, in the DFT code (20 atoms): 240 s on 8 vCPUs (Intel Xeon).", "r²SCAN relaxations and single points along a slip, in the DFT code, 2 runs (20 atoms): 857 to 1,331 s each on 16 vCPUs (AMD EPYC, Intel Xeon).", "r²SCAN relaxations and single points along a slip, in the DFT code, in which at least one calculation stopped for want of memory (20 atoms): 9,833 s on 16 vCPUs (Intel Xeon).", "PBEsol search for the perfect crystal's volume, in the DFT code (2 atoms): 23 s on 8 vCPUs (Intel Xeon).", "PBEsol single points on r²SCAN's structures, in the DFT code (20 atoms): 386 s on 32 vCPUs (AMD EPYC 9755).", "RPBE search for the perfect crystal's volume, in the DFT code (2 atoms): 33 s on 8 vCPUs (Intel Xeon).", "RPBE single points on r²SCAN's structures, in the DFT code (20 atoms): 384 s on 32 vCPUs (AMD EPYC).", "LDA search for the perfect crystal's volume, in the DFT code (2 atoms): 23 s on 8 vCPUs (Intel Xeon).", "LDA single points on r²SCAN's structures, in the DFT code (20 atoms): 428 s on 32 vCPUs (AMD EPYC 9755)."]}